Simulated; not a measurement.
{"formula": "K6SrO4", "space_group": "P6_3mc", "property": "effective masses", "method": {"name": "r²SCAN without spin–orbit coupling or phonons, as the bare bands' conductivity masses, averaged over each edge's carriers at 300 K", "program": "The DFT code and BoltzTraP2 26.3.1", "known_error": "We have no test on bands as narrow as its holes', whose masses depend strongly on the functional, and whose real carriers often hop as small polarons, while in our tests the electrons' masses of 12 semiconductors were 8% off HSE06's."}, "notes": ["A carrier's mass is the harmonic mean over directions.", "The distance to the next band is the least at one k-point, among the states within 0.1 eV of the edge.", "Values are capped at 50 mₑ. A heavier mass is only rough, and the interpolation's noise can make it far too light.", "The remaining notes are on the crystal's structure and ground state.", "The gap in r²SCAN is typically 20 to 30% too narrow, by our tests."], "caution": "Some of these results are doubtful; see the notes after them.", "structure": {"cell": {"a": 8.909, "c": 6.697}, "sites": [["K", "6c", 0.138, 0.862, 0], ["K", "6c", 0.4626, 0.5374, 0.3219], ["Sr", "2b", "1/3", "2/3", 0.7222], ["O", "2b", "1/3", "2/3", 0.0727], ["O", "6c", 0.1876, 0.8124, 0.604]], "relaxed_in": "r²SCAN", "starting_structure": "a guess, made by putting other elements into another crystal's structure, and relaxing or resizing it with learned potentials"}, "values": {"electron_mass_mₑ": 0.55, "electron_masses_by_direction_mₑ": {"in the ab plane": 0.57, "along c": 0.51}, "electron_density_of_states_mass_mₑ": 0.53, "effective_density_of_conduction_states_at_300_K_per_cm3": 9.8e+18, "conduction_bottom_at": "Γ", "distance_to_the_next_conduction_band_eV": 1.75, "hole_mass_mₑ": 22, "hole_masses_by_direction_mₑ": {"in the ab plane": 17, "along c": "over 50"}, "hole_density_of_states_mass_mₑ": 26, "effective_density_of_valence_states_at_300_K_per_cm3": 3.4e+21, "valence_top_at": "K", "distance_to_the_next_valence_band_eV": 0.0}, "ground_state": {"method": "r²SCAN", "program": "dft", "energy_above_hull_meV_per_atom": 30, "magnetic_order": "none"}, "notes_on_the_results": {"notes": ["Holes, whose edge lies at K: 16.6 mₑ in the ab plane and 61 along c, with a harmonic mean of 21.9. Their density-of-states mass, with all bands and valleys, is 26.2 mₑ. Two bands meet at the edge, to within 5 meV.", "HSE06 puts the valence top at Γ, so the holes' masses may differ from these."]}, "run_times": {"this_property": ["r²SCAN single point with band energies, 5 runs (22 atoms, 36 k-points): from 20 s (bands at 20 k-points) to 2.1 min (bands at 320 k-points) on 16 vCPUs (Intel Xeon), summing to 4.5 min.", "BoltzTraP2, band interpolation and Boltzmann transport (22 atoms, 17 bands, 125 irreducible k-points): 5 s on 4 vCPUs (AMD EPYC).", "Together these used 72 vCPU-minutes."]}}